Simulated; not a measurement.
{"film": "amorphous In–Ga oxide (In:Ga = 1:1)", "defect": "one H in an oxygen vacancy", "series": "Single H atoms in oxygen vacancies in amorphous In–Ga oxide (In:Ga = 1:1), from site to site", "method": "Plane-wave PAW DFT in our DFT code, at the one k-point (¼, ¼, ¼) and at the film's own fixed lattice. r²SCAN found the structures, with the middle of a smooth cutoff at 330 eV in the searches and then at 540 eV. HSE06, DD-PBE0 and HISS are single points at those structures, at 510 eV. DD-PBE0 has 1/ε∞ = 0.275 of exact exchange, by the film's calculated ε∞, and HISS is a double range-separated hybrid. An even number of electrons was relaxed without spin, and then tested for a lower magnetic state in r²SCAN, but in the hybrids only at saddles with a narrow gap. \"HSE06, relaxed\" is no single point, but has each structure converged again in HSE06. At each charge DFT relaxed starting structures about the site, and for a full shell that stayed there a learned potential proposed more. The lowest form at the site was taken, which needn't be the lowest in the cell. Where hops were searched, it then settled, step by step, into any lower minimum that it reaches with its electrons kept, either over less than 0.2 eV or, if that minimum is no hop away, by a way no higher than its lowest hop. Values are for the settled form unless they say otherwise. Only forms with the H on metal were searched, and a hydroxyl beside trapped electrons may lie lower. Further electrons count as the defect's if a metal within 4.2 Å of the H has a good share of them, so their trap may be a new bond beside it. Some starts at −1 moved metals or an O by 1 to 3 Å to make room for one, and how fast such a form arises is unknown. The learned potential followed up only the first round of those starts, and only where that gave a new or lower form. A hop moves an O or H by over 1.5 Å to another site, or changes what an H is bonded to. It keeps any trapped electrons at every minimum and saddle on its way, and in r²SCAN has a barrier back of at least 0.15 eV. Its barrier is r²SCAN's highest saddle over the start, with no zero-point energy or correction for images. Where it has several, those within 0.1 eV of that one were tested too, and some lower ones, as where its prefactor is large. Its rate adds the waiting time over any of them that lengthens the wait by a quarter or more in some method. An untested one may still be the slowest. A rate is along that one way, and counts no time in any minimum but the start. A hop's end may fall further. A single hop may be undone, so these aren't the activation energies of diffusion. Climbing-image nudged elastic bands (NEBs) ran towards the likeliest neighbouring minima. A saddle was sought at each hump, and any that converged was relaxed down both sides, until saddles, or NEBs with no hump, joined the two ends, or a few rounds had run. The lowest hops found are given, with each sort of end in turn. Rates are from harmonic transition-state theory with quantum modes and no thermal expansion, times Skodje and Truhlar's tunnelling factor for a parabolic barrier. A prefactor is one saddle's rate divided by exp(−barrier/kT), so it includes the zero-point energy, which the barrier leaves out. Every method's rate has r²SCAN's prefactor, in which any other mode within 15 cm⁻¹ of zero counts as 15. The modes are the whole cell's, at the lower cutoff. Structures and charges are r²SCAN's. In, Ga and Zn count as bonded to O within 2.65, 2.35 and 2.5 Å, and to H within 2.45, 2.2 and 2.25. A bond to O is broken or made if it passes that by 0.15 Å on both sides. Coordinates are in Å from the O, the vacant site, the H or the middle of two H.", "film's_making": "The film is modelled by 8 cubic, periodic and stoichiometric cells of 180 atoms, with no surface and no hydrogen of their own. A learned potential cooled each from a melt, at 10 K/ps from 1,900 to 700 K, at no pressure. r²SCAN relaxed the cells to zero pressure, though a cube keeps a shear stress of about 1 GPa, and aged them: it put a vacancy (neutral, and +2) or a proton at each O, or a hydride beside each metal atom, relaxed, undid that and relaxed again, and kept any form that was over 0.04 eV lower with no O–O or metal–metal bond. A wider search can still find lower ones. A sputtered or ALD film isn't made so, and its structure may differ.", "known_errors": "At 34 sites r²SCAN's search was repeated with twice the effort and another seed. Of their 50 lowest barriers, 37 stayed within 0.05 eV. The rest moved by a median of 24%, and three several-fold, mostly as the defect began in another form. At the full cutoff and with opposite finite differences, 12 hops' r²SCAN prefactors moved by 0.08 of a decade (root mean square; 20%), but the harmonic approximation itself wasn't tested. Converged again in cells eight times as large, in r²SCAN at the lower cutoff, 61 barriers moved by 0.10 eV (root mean square; 12% of their mean), and most where the defect rearranges the film widely. Nine more had saddles whose filled level lay over r²SCAN's conduction edge or within 0.3 eV of it, and at least four of those ionised. Even with their electrons kept at the defect, the nine fell by 25% on average (17% in HSE06 at those structures), and two by over 75%. At the same structures, 31 r²SCAN barriers differed in VASP by 0.05 eV (root mean square; 6%). Against the RPA at the same structures, 36 barriers of defects with H were on average 12% lower in r²SCAN, and 7 to 8% in HSE06 and DD-PBE0, while HISS's scattered by 12%. For 24 of bare vacancies, the root mean square difference was 5% in HSE06 and DD-PBE0, 10% in r²SCAN and 14% in HISS.", "lab_check": "We found no measured barrier or rate that is known to be this defect's, so these values are unchecked. Models of films' anneals and transistors' drift that were built on like calculations have missed their tests against measurements.", "cell": {"atoms": "In36 Ga36 O108", "side_Å": 13.2, "film's_density_g/cm³": 6.02}, "site": "cell 3, site 111 (InGa2), an O that was chosen at random, apart from its cell's others", "charges": [{"charge": "+1", "start": {"vacant_O_site_in_the_perfect_film": {"its_metals_(and_how_many_O_each_has)": "Ga at 1.84 Å (4 O), Ga at 1.84 Å (4 O), In at 2.18 Å (6 O)", "Bader_charge_e": -1.32, "electron's_potential_energy_over_the_mean_at_O_eV": -0.13}, "hydrogen_is": "H on metal", "hydrogen": [{"nearest_O_Å": 2.645, "its_metals": "Ga at 1.62 Å (3 O), In at 2.01 Å (5 O)", "Bader_charge_e": -0.46}]}, "search": "64 relaxations at neighbouring places, 27 NEBs and 26 saddles", "hops": [{"hop": "H moves among the metals", "saddles_on_the_way": 1, "H_moves_Å": [1.59], "film's_change": {"furthest_move": "O by 1.87 Å", "move_over_0.5_Å": "1 O and 1 Ga", "bonds_broken": "2 In–O", "bonds_made": "2 In–O"}, "saddle": {"its_unstable_mode_moves_most": "O", "hydrogen": [{"nearest_O_Å": 2.538, "its_metals": "Ga at 1.60 Å (3 O), Ga at 2.00 Å (4 O)", "Bader_charge_e": -0.47}], "moving_O's_metals": "Ga at 1.77 Å (3 O), In at 2.02 Å (6 O)", "atoms_within_3.5_Å_of_the_moving_O_xyz": "O 0.00 0.00 0.00; Ga 0.07 -1.70 -0.52; In 0.52 1.40 1.37; O -1.69 1.17 1.47; H -0.16 -2.69 0.72; In -1.32 -0.92 2.31; O 1.96 -1.92 -0.77; O -1.02 -2.01 -1.97; Ga -2.95 0.60 0.20; O 2.64 0.28 1.55; O -2.77 -1.18 0.79; O 0.31 0.01 3.21; Ga 3.19 -0.78 0.14", "imaginary_wavenumber_cm⁻¹": 126}, "end": {"hydrogen_is": "H on metal", "hydrogen": [{"nearest_O_Å": 2.384, "its_metals": "Ga at 1.59 Å (3 O), Ga at 1.95 Å (4 O)", "Bader_charge_e": -0.45}]}, "end_over_the_start_eV": {"r²SCAN": 0.22, "HSE06": 0.13, "DD-PBE0": 0.11, "HISS": 0.03, "HSE06, relaxed": 0.14}, "barrier_eV": {"r²SCAN": 0.48, "HSE06": 0.41, "DD-PBE0": 0.4, "HISS": 0.36, "HSE06, relaxed": 0.41}, "barrier's_range_across_methods": {"eV": 0.12, "percent_of_their_mean": 29}, "zero-point_change_eV": 0.02, "rates": {"100 °C": {"prefactor_THz": 1.2, "log10_of_the_rate_per_second": {"r²SCAN": 5.6, "HSE06": 6.5, "DD-PBE0": 6.7, "HISS": 7.2, "HSE06, relaxed": 6.5}, "range_in_decades": 1.6, "H's_rate_over_D's": 1.0}, "250 °C": {"prefactor_THz": 1.3, "log10_of_the_rate_per_second": {"r²SCAN": 7.5, "HSE06": 8.2, "DD-PBE0": 8.3, "HISS": 8.7, "HSE06, relaxed": 8.1}, "range_in_decades": 1.2, "H's_rate_over_D's": 1.0}, "400 °C": {"prefactor_THz": 1.3, "log10_of_the_rate_per_second": {"r²SCAN": 8.5, "HSE06": 9.1, "DD-PBE0": 9.1, "HISS": 9.5, "HSE06, relaxed": 9.0}, "range_in_decades": 0.9, "H's_rate_over_D's": 1.0}}}, {"hop": "from H on metal to a hydroxyl", "saddles_on_the_way": 2, "H_moves_Å": [2.44], "film's_change": {"furthest_move": "O by 1.74 Å", "move_over_0.5_Å": "17 O, 6 Ga and 5 In", "bonds_broken": "8 In–O and 4 Ga–O", "bonds_made": "6 In–O and 6 Ga–O"}, "saddle": {"its_unstable_mode_moves_most": "H", "hydrogen": [{"nearest_O_Å": 1.599, "its_metals": "Ga at 1.89 Å (3 O), Ga at 1.92 Å (3 O)", "Bader_charge_e": -0.18}], "atoms_within_3.5_Å_of_the_moving_H_xyz": "H 0.00 0.00 0.00; O 1.26 0.79 0.59; Ga -0.34 0.31 -1.83; Ga -1.13 -1.53 0.27; O 1.45 -0.22 -2.04; In -1.92 1.08 1.59; Ga 2.47 0.84 -0.78; O 0.07 -2.44 1.30; O 0.07 2.11 -2.02; O -2.01 -0.96 1.90; O -0.35 1.30 2.89; O -3.32 0.73 -0.01; O -2.22 -2.51 -0.83; In 1.53 1.92 2.46; O -1.56 -0.12 -3.12", "imaginary_wavenumber_cm⁻¹": 1157}, "end": {"hydrogen_is": "a hydroxyl", "hydrogen": [{"nearest_O_Å": 0.973, "next_O_Å": 2.2, "between_those_O_Å": 3.17, "nearest_O's_metals": "Ga at 1.91 Å (4 O), In at 2.28 Å (6 O), In at 2.62 Å (7 O)", "Bader_charge_e": 0.6}], "trapped_electrons": {"of_the_highest_filled_level": "Ga with 3 O has 17% (and gains 0.62 e), Ga with 3 O has 17% (and gains 0.57 e)", "closest_of_those_metals": "Ga–Ga at 2.55 Å, against 3.30 in the perfect film"}}, "end_over_the_start_eV": {"r²SCAN": -0.61, "HSE06": -0.59, "DD-PBE0": -0.52, "HISS": -0.27, "HSE06, relaxed": -0.58}, "barrier_eV": {"r²SCAN": 1.4, "HSE06": 1.54, "DD-PBE0": 1.65, "HISS": 2.05, "HSE06, relaxed": 1.55}, "barrier's_range_across_methods": {"eV": 0.65, "percent_of_their_mean": 40}, "zero-point_change_eV": -0.18, "rates": {"100 °C": {"prefactor_THz": 62000.0, "log10_of_the_rate_per_second": {"r²SCAN": -2.1, "HSE06": -4.1, "DD-PBE0": -5.5, "HISS": -10.9, "HSE06, relaxed": -4.2}, "range_in_decades": 8.8, "H's_rate_over_D's": 3.5}, "250 °C": {"prefactor_THz": 15000.0, "log10_of_the_rate_per_second": {"r²SCAN": 2.7, "HSE06": 1.3, "DD-PBE0": 0.3, "HISS": -3.6, "HSE06, relaxed": 1.2}, "range_in_decades": 6.3, "H's_rate_over_D's": 2.2}, "400 °C": {"prefactor_THz": 8500.0, "log10_of_the_rate_per_second": {"r²SCAN": 5.5, "HSE06": 4.4, "DD-PBE0": 3.6, "HISS": 0.6, "HSE06, relaxed": 4.3}, "range_in_decades": 4.9, "H's_rate_over_D's": 1.8}}, "notes": ["Its prefactor is unusually large, as the modes are much softer at the saddle. The harmonic rate may be too high, or another of its saddles may limit it."]}, {"hop": "from H on metal to a hydroxyl", "saddles_on_the_way": 1, "H_moves_Å": [2.18], "film's_change": {"furthest_move": "In by 0.45 Å"}, "saddle": {"its_unstable_mode_moves_most": "H", "hydrogen": [{"nearest_O_Å": 1.316, "next_O_Å": 2.43, "between_those_O_Å": 3.27, "nearest_O's_metals": "Ga at 1.85 Å (4 O), Ga at 1.93 Å (4 O), In at 2.30 Å (5 O)", "its_metals": "Ga at 1.84 Å (3 O), In at 2.09 Å (5 O)", "Bader_charge_e": 0.07}], "atoms_within_3.5_Å_of_the_moving_H_xyz": "H 0.00 0.00 0.00; O -1.24 0.26 0.34; Ga 1.59 0.23 -0.89; In 0.33 0.51 2.00; O 0.51 -0.30 -2.36; Ga -1.46 2.11 -0.18; O 0.05 2.51 0.89; Ga -2.60 -0.97 0.07; O -0.11 -1.49 2.37; O -0.15 -3.06 -0.37; Ga 0.50 -2.92 1.30; O 2.38 1.92 -1.09; O -1.91 1.97 -1.89; In -1.47 0.26 -2.99; O -2.73 -1.16 -1.79", "imaginary_wavenumber_cm⁻¹": 1328}, "end": {"hydrogen_is": "a hydroxyl", "hydrogen": [{"nearest_O_Å": 0.986, "next_O_Å": 1.9, "between_those_O_Å": 2.84, "nearest_O's_metals": "Ga at 1.88 Å (4 O), Ga at 2.04 Å (4 O), In at 2.46 Å (5 O)", "Bader_charge_e": 0.61}], "trapped_electrons": {"of_the_highest_filled_level": "Ga with 3 O has 21% (and gains 0.67 e), In with 5 O has 17% (and gains 0.52 e)", "closest_of_those_metals": "Ga–In at 2.74 Å, against 3.64 in the perfect film"}}, "end_over_the_start_eV": {"r²SCAN": 0.66, "HSE06": 0.59, "DD-PBE0": 0.62, "HISS": 0.83, "HSE06, relaxed": 0.58}, "barrier_eV": {"r²SCAN": 1.41, "HSE06": 1.45, "DD-PBE0": 1.5, "HISS": 1.74, "HSE06, relaxed": 1.43}, "barrier's_range_across_methods": {"eV": 0.34, "percent_of_their_mean": 22}, "zero-point_change_eV": -0.09, "rates": {"100 °C": {"prefactor_THz": 1300.0, "log10_of_the_rate_per_second": {"r²SCAN": -3.9, "HSE06": -4.5, "DD-PBE0": -5.2, "HISS": -8.5, "HSE06, relaxed": -4.1}, "range_in_decades": 4.5, "H's_rate_over_D's": 4.4}, "250 °C": {"prefactor_THz": 330.0, "log10_of_the_rate_per_second": {"r²SCAN": 0.9, "HSE06": 0.5, "DD-PBE0": 0.0, "HISS": -2.3, "HSE06, relaxed": 0.8}, "range_in_decades": 3.2, "H's_rate_over_D's": 2.3}, "400 °C": {"prefactor_THz": 200.0, "log10_of_the_rate_per_second": {"r²SCAN": 3.8, "HSE06": 3.4, "DD-PBE0": 3.1, "HISS": 1.2, "HSE06, relaxed": 3.6}, "range_in_decades": 2.5, "H's_rate_over_D's": 1.9}}}]}], "note_on_the_runs": "A run of rough relaxations has up to four, with the time of all and the steps of the longest.", "run_times": ["rough r²SCAN relaxations of a search, in our DFT code, 27 runs (180 atoms): 305 to 945 s each on 8 vCPUs (AMD EPYC, Intel Xeon).", "rough r²SCAN bands, with their saddles and descents, in our DFT code, 27 runs (180 atoms): 157 to 2,061 s each on 8 vCPUs (AMD EPYC, Intel Xeon).", "r²SCAN saddle search and single point, in our DFT code, 3 runs (180 atoms): 362 to 378 s each on 8 vCPUs (AMD EPYC).", "single points in HSE06, DD-PBE0, HISS, with the search for lower states, in our DFT code, 6 runs (180 atoms): 40 to 44 s each on one H200.", "HSE06 saddle search and single point, in our DFT code, 3 runs (180 atoms): 28 to 79 s each on one H200.", "r²SCAN relaxation and single point, in our DFT code, 3 runs (180 atoms): 315 to 330 s each on 8 vCPUs (AMD EPYC).", "HSE06 relaxation and single point, in our DFT code, 3 runs (180 atoms): 24 to 29 s each on one H200.", "the whole cell's rough r²SCAN force constants, by finite differences, in our DFT code, 4 runs (180 atoms): 189 to 247 s each on one H200."]}